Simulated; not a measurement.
{"series": "Adsorption of the compounds MF4 on bare monoclinic HfO₂(-111)", "what_changes": "the central atom M", "about": "These values are gathered from the members' own records, and the series may have further members that aren't given here. A pair of members is compared in the methods that have both. The methods disagree on it if two put it in opposite orders, each by more than any stated margin, and it's otherwise too close to tell if one is within that margin. Signs are counted likewise. A percentage is null where the mean size is within the margin. Agreement between methods doesn't show that they're right.", "quantities": [{"quantity": "adsorption energy, in eV", "methods_and_checks": ["Plane-wave PAW DFT, with one adsorbate in a periodic slab's cell. A learned potential proposed the poses, r²SCAN+rVV10 relaxed the best, and the other functionals took its lowest structure, which they relaxed again on metals and left as it was elsewhere, so another form may be lower in them. Each value is for the lowest structure found in which the adsorbate stays whole, counted from the clean slab and the free adsorbate, and is negative for binding. A member that reacted in every start, or in effect in its lowest structure, is missing. Reactions weren't searched for and no barrier was calculated, so a member with no remark on a lower product may be only metastable too. Members can also differ in their cell, as each one's coverage shows, and unlike surfaces in their slab's thickness and in how fully they're ended."], "members": [{"member": "CF4", "note": "0.8 per nm²; F bonded to the surface's Hf at 2.62 Å; its class is unchecked against measurements", "r²SCAN+rVV10": -0.43, "rev-vdW-DF2": -0.26, "RPBE-D3": -0.12, "HSE06-D3": -0.28, "ωB97M-V": -0.42}, {"member": "SiF4", "note": "0.8 per nm²; Si bonded to the surface's O at 1.64 Å; the search also met a lower product of a reaction, at -2.41 eV in r²SCAN+rVV10; its class is unchecked against measurements", "r²SCAN+rVV10": -2.07, "rev-vdW-DF2": -1.61, "RPBE-D3": -1.24, "HSE06-D3": -2.0, "ωB97M-V": -2.14}, {"member": "SF4", "note": "0.8 per nm²; F bonded to the surface's Hf at 2.16 Å; the search also met a lower product of a reaction, at -3.08 eV in r²SCAN+rVV10; its class is unchecked against measurements", "r²SCAN+rVV10": -0.99, "rev-vdW-DF2": -0.81, "RPBE-D3": -0.53, "HSE06-D3": -0.8, "ωB97M-V": -0.91}, {"member": "TiF4", "note": "0.8 per nm²; Ti bonded to the surface's O at 1.82 Å; its class is unchecked against measurements", "r²SCAN+rVV10": -3.11, "rev-vdW-DF2": -2.4, "RPBE-D3": -1.74, "HSE06-D3": -2.98, "ωB97M-V": -3.08}], "agreement": {"margin": 0.05, "all methods": {"on_each_member's_sign": {"agree": 4, "disagree": 0}, "on_each_pair's_order": {"agree": 6, "disagree": 0}}, "rev-vdW-DF2 against r²SCAN+rVV10": {"on_each_member's_sign": {"agree": 4, "disagree": 0}, "on_each_pair's_order": {"agree": 6, "disagree": 0}, "mean_difference": 0.38, "mean_absolute_difference_as_percent_of_the_mean_size": 23.0, "mean_absolute_difference_in_changes_between_members_as_percent_of_their_mean_size": 20.8}, "RPBE-D3 against r²SCAN+rVV10": {"on_each_member's_sign": {"agree": 4, "disagree": 0}, "on_each_pair's_order": {"agree": 6, "disagree": 0}, "mean_difference": 0.742, "mean_absolute_difference_as_percent_of_the_mean_size": 45.0, "mean_absolute_difference_in_changes_between_members_as_percent_of_their_mean_size": 38.9}, "HSE06-D3 against r²SCAN+rVV10": {"on_each_member's_sign": {"agree": 4, "disagree": 0}, "on_each_pair's_order": {"agree": 6, "disagree": 0}, "mean_difference": 0.135, "mean_absolute_difference_as_percent_of_the_mean_size": 8.2, "mean_absolute_difference_in_changes_between_members_as_percent_of_their_mean_size": 4.2}, "ωB97M-V against r²SCAN+rVV10": {"on_each_member's_sign": {"agree": 4, "disagree": 0}, "on_each_pair's_order": {"agree": 6, "disagree": 0}, "mean_difference": 0.0125, "mean_absolute_difference_as_percent_of_the_mean_size": 2.9, "mean_absolute_difference_in_changes_between_members_as_percent_of_their_mean_size": 5.2}}}]}